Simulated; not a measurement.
{"series": "Thermal ALD from Co(iPr-amd)2 and SiH2I2", "what_changes": "the film or its face", "about": "These values are gathered from the members' own records, and the series may have further members that aren't given here. A pair of members is compared in the methods that have both. The methods disagree on it if two put it in opposite orders, each by more than any stated margin, and it's otherwise too close to tell if one is within that margin. Signs are counted likewise. A percentage is null where the mean size is within the margin. Agreement between methods doesn't show that they're right.", "quantities": [{"quantity": "the lowest temperature at which the precursor by itself goes on depositing its metal, or a carbide, nitride, oxide or phosphide of it, in K", "methods_and_checks": ["Our own mean-field simulations of thermal ALD on one face of the film, every 25 °C from 50 to 650 °C, with rate constants from plane-wave DFT: rev-vdW-DF2's structures and vibrations, and each functional's single points. Doses are 10 Pa of the precursor for 2 s and 100 Pa of each co-reactant for 10 s. optB88-vdW is close kin to rev-vdW-DF2, and RPBE has no dispersion, which can give a molecule a false barrier to landing. The model has only the film's own surface and buries free carbon only where a quantity says so, so it can miss the decomposition that ends a real window. It assumes that by-products never return, so that an uphill cycle can run, that a dose of Si or B limits itself, and that just one layer of a compound film can react in a cycle, and mixes freely. It also assumes that H and a co-reactant's own species don't crowd the precursor's, though in DFT's layers they do. Many windows rest on that, so a note gives rev-vdW-DF2's value with shared crowding where it differs. Each cycle has its own list of steps, whose choice can change a carbon-bearing precursor's growth hundreds of times, and decide whether there is any. A full layer can jam, since a step's products need their whole size in it, which can give a false lack of growth. Growth can be very sensitive to those sizes: making one residue 7% smaller cut one cycle's a hundredfold, and giving fragments that differ only in H their own sizes, in place of one, moved some onsets by over 200 K, in several functionals alike. Growth counts as the film's where it's near its composition, the precursor doesn't go on depositing with its residues, and no one foreign solid stays favoured, with over one atom a nm² of its foreign elements on the face, through all the doses (in unlimited growth, the precursor's) of the last cycle, or of most of the last ones where they swing. One usually is after some dose, so a real film may be impure. Growth doesn't count as self-limited where a longer dose of the precursor, or of a co-reactant with Al or Zn, was found to raise the deposit steeply, to several layers. All four functionals put every checked deposition from a halide, a carbonyl or RuO4 too far uphill, by about half of its enthalpy's mean size, so a lack of growth, or etching, may be false even where they agree. This model missed our pass mark against published processes (70% of each outcome right, and temperatures within 50 K, better than guessing their median and 75% in order). So did an earlier version, whose cases guided its changes. It ran at its own doses, on flat faces, and is fitted to no case, but wasn't built blind to any. Growth counted, self-limited or not, at any temperature that the paper tried, unless one foreign solid stayed favoured. The figures are rev-vdW-DF2's. Its new cases are too few for a pass. Of 6 processes that grew the metal, it grew it in 3, but all of those are just old cases with one more dose. In 6 that grew an oxide or a nitride, it grew no metal, but nothing else either. For 7 precursors, its temperatures of decomposition were a mean 219 K from the published ones (42% of the absolute temperature; +162 K with its sign), or 120 K (23%; +40 K) if their carbon can become graphite, against 85 K for guessing their median. Many of the published ones are only upper bounds, and one is disputed. On the old cases, which are no test of the changes, it grew the metal in 19 of the 24 that did (RPBE in 4, and rev-vdW-DF2 in 2 if every adsorbate crowds every other), and wrongly in 3 of the 11 that didn't. It was off by 78 K (16%; +58 K) in 18 lowest reported temperatures of growth, against 47 K for guessing, and by 267 K (50%; +255 K) in 8 of decomposition, or 126 K (24%; +37 K) with graphite, against 86 K. Temperatures outside 50 to 650 °C count as those ends, and without graphite 9 of the 15 precursors didn't decompose below 650 °C. Most of the processes that grew the metal burn the ligands of Ru, Rh or Ir, and none confirms the model's growth from a chloride, or of a silicide or an aluminide. The model also missed our pass mark on published processes for Co, Cu, Ni, Pt, W and four nitrides, with no silicide or aluminide among them. They were listed beforehand, but the model was then changed after runs on closely related cycles, and a few weren't calculated. In rev-vdW-DF2 it grew the metal in 13 of 15 that did (7 if every adsorbate crowds every other, and 4 in RPBE), though two of those were only a Cu precursor's own decomposition. The count stayed at 13 until more of nitrogen's steps were added, which made it 14, but that came after these results had been seen, so the gain is no test. It grew the metal in just 2 of 12 more that had been set aside as poorer tests. It grew a conducting nitride in 2 of 10 that did, and only from 450 °C. Of 28 that gave an oxide, another nitride or nothing, it wrongly grew the conductor in 11 (4 with that crowding), and nothing in 14. With O₂ or O₃ as the only co-reactant, all 12 processes of Co, Cu, Ni and W really gave oxides, but it gave the metal in 7. It was off by a mean 122 K (23% of the absolute temperature; +89 K with its sign) in 11 lowest reported temperatures of growth, most of all on the nitrides, against 79 K for guessing their median. In 11 temperatures of decomposition, many only bounds and none on Cu or Ni, it was off by 264 K (51%; +264 K), or 135 K (26%; +84 K) with graphite, against 66 K. Those figures count as 650 °C the 2 that didn't grow below that, and the 7 that didn't decompose (1 with graphite)."], "members": [{"member": "CoSi(100)", "note": "No temperature can be given in r²SCAN+rVV10 and RPBE. Any metal from the precursor by itself grows at this compound face's rates, though it would soon cover the face, so such growth may be false. As the precursor lands, a ligand already lets go of much of its hold on the metal, so its binding includes that, and its first barriers aren't those of the whole molecule. Whether a search finds such a form is partly chance, and can make similar precursors' binding differ by over 2 eV. The precursor's carbon has no sink in the model's main runs, so any that stays shuts the face, and limits the growth by assumption. A lack of deposition by the precursor alone, or a window's upper end, is therefore no sign that it's stable. In the other limit, if its carbon can also become graphite with no barrier, which may be too easy, the precursor alone first goes on depositing at 100 °C in rev-vdW-DF2. Only bare C atoms and chains become graphite, so any other fragments can jam the face, and delay that by over 100 K. Each functional takes free Co(iPr-amd)2 at its own lowest spin, with 1 unpaired electron in rev-vdW-DF2, but 3 in r²SCAN+rVV10 and 3 in RPBE. On the face they all began from rev-vdW-DF2's spin, so one that favours another may bind it too weakly, by up to several tenths of an eV.", "rev-vdW-DF2": 373.0}, {"member": "CoSi₂(110)", "note": "No temperature can be given in rev-vdW-DF2, r²SCAN+rVV10, optB88-vdW and RPBE. As the precursor lands, a ligand already lets go of much of its hold on the metal, so its binding includes that, and its first barriers aren't those of the whole molecule. Whether a search finds such a form is partly chance, and can make similar precursors' binding differ by over 2 eV. The precursor's carbon has no sink in the model's main runs, so any that stays shuts the face, and limits the growth by assumption. A lack of deposition by the precursor alone, or a window's upper end, is therefore no sign that it's stable. In the other limit, if its carbon can also become graphite with no barrier, which may be too easy, the precursor alone first goes on depositing at 375 °C in rev-vdW-DF2. Only bare C atoms and chains become graphite, so any other fragments can jam the face, and delay that by over 100 K. Each functional takes free Co(iPr-amd)2 at its own lowest spin, with 1 unpaired electron in rev-vdW-DF2, but 3 in r²SCAN+rVV10 and 3 in RPBE. On the face they all began from rev-vdW-DF2's spin, so one that favours another may bind it too weakly, by up to several tenths of an eV."}, {"member": "CoSi₂(111)", "note": "No temperature can be given in RPBE. Any metal from the precursor by itself grows at this compound face's rates, though it would soon cover the face, so such growth may be false. As the precursor lands, a ligand already lets go of much of its hold on the metal, so its binding includes that, and its first barriers aren't those of the whole molecule. Whether a search finds such a form is partly chance, and can make similar precursors' binding differ by over 2 eV. The precursor's carbon has no sink in the model's main runs, so any that stays shuts the face, and limits the growth by assumption. A lack of deposition by the precursor alone, or a window's upper end, is therefore no sign that it's stable. In the other limit, if its carbon can also become graphite with no barrier, which may be too easy, the precursor alone first goes on depositing at 250 °C in rev-vdW-DF2. Only bare C atoms and chains become graphite, so any other fragments can jam the face, and delay that by over 100 K. Each functional takes free Co(iPr-amd)2 at its own lowest spin, with 1 unpaired electron in rev-vdW-DF2, but 3 in r²SCAN+rVV10 and 3 in RPBE. On the face they all began from rev-vdW-DF2's spin, so one that favours another may bind it too weakly, by up to several tenths of an eV. Near or below the simulated amounts of N*, DFT's layers rebuild the face or react, so their saturation is unsure, and a real face may go on reacting.", "rev-vdW-DF2": 523.0, "optB88-vdW": 548.0}]}, {"quantity": "the lowest temperature at which one dose of the precursor by itself leaves a C atom a nm² in broken ligands, in K", "methods_and_checks": ["Our own mean-field simulations of thermal ALD on one face of the film, every 25 °C from 50 to 650 °C, with rate constants from plane-wave DFT: rev-vdW-DF2's structures and vibrations, and each functional's single points. Doses are 10 Pa of the precursor for 2 s and 100 Pa of each co-reactant for 10 s. optB88-vdW is close kin to rev-vdW-DF2, and RPBE has no dispersion, which can give a molecule a false barrier to landing. The model has only the film's own surface and buries free carbon only where a quantity says so, so it can miss the decomposition that ends a real window. It assumes that by-products never return, so that an uphill cycle can run, that a dose of Si or B limits itself, and that just one layer of a compound film can react in a cycle, and mixes freely. It also assumes that H and a co-reactant's own species don't crowd the precursor's, though in DFT's layers they do. Many windows rest on that, so a note gives rev-vdW-DF2's value with shared crowding where it differs. Each cycle has its own list of steps, whose choice can change a carbon-bearing precursor's growth hundreds of times, and decide whether there is any. A full layer can jam, since a step's products need their whole size in it, which can give a false lack of growth. Growth can be very sensitive to those sizes: making one residue 7% smaller cut one cycle's a hundredfold, and giving fragments that differ only in H their own sizes, in place of one, moved some onsets by over 200 K, in several functionals alike. Growth counts as the film's where it's near its composition, the precursor doesn't go on depositing with its residues, and no one foreign solid stays favoured, with over one atom a nm² of its foreign elements on the face, through all the doses (in unlimited growth, the precursor's) of the last cycle, or of most of the last ones where they swing. One usually is after some dose, so a real film may be impure. Growth doesn't count as self-limited where a longer dose of the precursor, or of a co-reactant with Al or Zn, was found to raise the deposit steeply, to several layers. All four functionals put every checked deposition from a halide, a carbonyl or RuO4 too far uphill, by about half of its enthalpy's mean size, so a lack of growth, or etching, may be false even where they agree. This model missed our pass mark against published processes (70% of each outcome right, and temperatures within 50 K, better than guessing their median and 75% in order). So did an earlier version, whose cases guided its changes. It ran at its own doses, on flat faces, and is fitted to no case, but wasn't built blind to any. Growth counted, self-limited or not, at any temperature that the paper tried, unless one foreign solid stayed favoured. The figures are rev-vdW-DF2's. Its new cases are too few for a pass. Of 6 processes that grew the metal, it grew it in 3, but all of those are just old cases with one more dose. In 6 that grew an oxide or a nitride, it grew no metal, but nothing else either. For 7 precursors, its temperatures of decomposition were a mean 219 K from the published ones (42% of the absolute temperature; +162 K with its sign), or 120 K (23%; +40 K) if their carbon can become graphite, against 85 K for guessing their median. Many of the published ones are only upper bounds, and one is disputed. On the old cases, which are no test of the changes, it grew the metal in 19 of the 24 that did (RPBE in 4, and rev-vdW-DF2 in 2 if every adsorbate crowds every other), and wrongly in 3 of the 11 that didn't. It was off by 78 K (16%; +58 K) in 18 lowest reported temperatures of growth, against 47 K for guessing, and by 267 K (50%; +255 K) in 8 of decomposition, or 126 K (24%; +37 K) with graphite, against 86 K. Temperatures outside 50 to 650 °C count as those ends, and without graphite 9 of the 15 precursors didn't decompose below 650 °C. Most of the processes that grew the metal burn the ligands of Ru, Rh or Ir, and none confirms the model's growth from a chloride, or of a silicide or an aluminide. The model also missed our pass mark on published processes for Co, Cu, Ni, Pt, W and four nitrides, with no silicide or aluminide among them. They were listed beforehand, but the model was then changed after runs on closely related cycles, and a few weren't calculated. In rev-vdW-DF2 it grew the metal in 13 of 15 that did (7 if every adsorbate crowds every other, and 4 in RPBE), though two of those were only a Cu precursor's own decomposition. The count stayed at 13 until more of nitrogen's steps were added, which made it 14, but that came after these results had been seen, so the gain is no test. It grew the metal in just 2 of 12 more that had been set aside as poorer tests. It grew a conducting nitride in 2 of 10 that did, and only from 450 °C. Of 28 that gave an oxide, another nitride or nothing, it wrongly grew the conductor in 11 (4 with that crowding), and nothing in 14. With O₂ or O₃ as the only co-reactant, all 12 processes of Co, Cu, Ni and W really gave oxides, but it gave the metal in 7. It was off by a mean 122 K (23% of the absolute temperature; +89 K with its sign) in 11 lowest reported temperatures of growth, most of all on the nitrides, against 79 K for guessing their median. In 11 temperatures of decomposition, many only bounds and none on Cu or Ni, it was off by 264 K (51%; +264 K), or 135 K (26%; +84 K) with graphite, against 66 K. Those figures count as 650 °C the 2 that didn't grow below that, and the 7 that didn't decompose (1 with graphite)."], "members": [{"member": "CoSi(100)", "note": "None up to 923 K in RPBE. Perhaps lower in rev-vdW-DF2, r²SCAN+rVV10 and optB88-vdW. Any metal from the precursor by itself grows at this compound face's rates, though it would soon cover the face, so such growth may be false. As the precursor lands, a ligand already lets go of much of its hold on the metal, so its binding includes that, and its first barriers aren't those of the whole molecule. Whether a search finds such a form is partly chance, and can make similar precursors' binding differ by over 2 eV. The precursor's carbon has no sink in the model's main runs, so any that stays shuts the face, and limits the growth by assumption. A lack of deposition by the precursor alone, or a window's upper end, is therefore no sign that it's stable. In the other limit, if its carbon can also become graphite with no barrier, which may be too easy, the precursor alone first goes on depositing at 100 °C in rev-vdW-DF2. Only bare C atoms and chains become graphite, so any other fragments can jam the face, and delay that by over 100 K. Each functional takes free Co(iPr-amd)2 at its own lowest spin, with 1 unpaired electron in rev-vdW-DF2, but 3 in r²SCAN+rVV10 and 3 in RPBE. On the face they all began from rev-vdW-DF2's spin, so one that favours another may bind it too weakly, by up to several tenths of an eV.", "rev-vdW-DF2": 323.0, "r²SCAN+rVV10": 323.0, "optB88-vdW": 323.0}, {"member": "CoSi₂(110)", "note": "None up to 923 K in RPBE. Perhaps lower in rev-vdW-DF2, r²SCAN+rVV10 and optB88-vdW. As the precursor lands, a ligand already lets go of much of its hold on the metal, so its binding includes that, and its first barriers aren't those of the whole molecule. Whether a search finds such a form is partly chance, and can make similar precursors' binding differ by over 2 eV. The precursor's carbon has no sink in the model's main runs, so any that stays shuts the face, and limits the growth by assumption. A lack of deposition by the precursor alone, or a window's upper end, is therefore no sign that it's stable. In the other limit, if its carbon can also become graphite with no barrier, which may be too easy, the precursor alone first goes on depositing at 375 °C in rev-vdW-DF2. Only bare C atoms and chains become graphite, so any other fragments can jam the face, and delay that by over 100 K. Each functional takes free Co(iPr-amd)2 at its own lowest spin, with 1 unpaired electron in rev-vdW-DF2, but 3 in r²SCAN+rVV10 and 3 in RPBE. On the face they all began from rev-vdW-DF2's spin, so one that favours another may bind it too weakly, by up to several tenths of an eV.", "rev-vdW-DF2": 323.0, "r²SCAN+rVV10": 323.0, "optB88-vdW": 323.0}, {"member": "CoSi₂(111)", "note": "None up to 923 K in RPBE. Perhaps lower in rev-vdW-DF2, r²SCAN+rVV10 and optB88-vdW. Any metal from the precursor by itself grows at this compound face's rates, though it would soon cover the face, so such growth may be false. As the precursor lands, a ligand already lets go of much of its hold on the metal, so its binding includes that, and its first barriers aren't those of the whole molecule. Whether a search finds such a form is partly chance, and can make similar precursors' binding differ by over 2 eV. The precursor's carbon has no sink in the model's main runs, so any that stays shuts the face, and limits the growth by assumption. A lack of deposition by the precursor alone, or a window's upper end, is therefore no sign that it's stable. In the other limit, if its carbon can also become graphite with no barrier, which may be too easy, the precursor alone first goes on depositing at 250 °C in rev-vdW-DF2. Only bare C atoms and chains become graphite, so any other fragments can jam the face, and delay that by over 100 K. Each functional takes free Co(iPr-amd)2 at its own lowest spin, with 1 unpaired electron in rev-vdW-DF2, but 3 in r²SCAN+rVV10 and 3 in RPBE. On the face they all began from rev-vdW-DF2's spin, so one that favours another may bind it too weakly, by up to several tenths of an eV. Near or below the simulated amounts of N*, DFT's layers rebuild the face or react, so their saturation is unsure, and a real face may go on reacting.", "rev-vdW-DF2": 323.0, "r²SCAN+rVV10": 323.0, "optB88-vdW": 323.0}], "agreement": {"margin": 25.0, "all methods": {"on_each_member's_sign": {"agree": 3, "disagree": 0}, "on_each_pair's_order": {"agree": 0, "disagree": 0, "too_close_to_tell": 3}}, "r²SCAN+rVV10 against rev-vdW-DF2": {"on_each_member's_sign": {"agree": 3, "disagree": 0}, "on_each_pair's_order": {"agree": 0, "disagree": 0, "too_close_to_tell": 3}, "mean_difference": 0.0, "mean_absolute_difference_as_percent_of_the_mean_size": 0.0, "mean_absolute_difference_in_changes_between_members_as_percent_of_their_mean_size": null}, "optB88-vdW against rev-vdW-DF2": {"on_each_member's_sign": {"agree": 3, "disagree": 0}, "on_each_pair's_order": {"agree": 0, "disagree": 0, "too_close_to_tell": 3}, "mean_difference": 0.0, "mean_absolute_difference_as_percent_of_the_mean_size": 0.0, "mean_absolute_difference_in_changes_between_members_as_percent_of_their_mean_size": null}}}, {"quantity": "the lowest temperature at which the precursor by itself goes on depositing if its carbon can also become graphite with no barrier, in K", "methods_and_checks": ["Our own mean-field simulations of thermal ALD on one face of the film, every 25 °C from 50 to 650 °C, with rate constants from plane-wave DFT: rev-vdW-DF2's structures and vibrations, and each functional's single points. Doses are 10 Pa of the precursor for 2 s and 100 Pa of each co-reactant for 10 s. optB88-vdW is close kin to rev-vdW-DF2, and RPBE has no dispersion, which can give a molecule a false barrier to landing. The model has only the film's own surface and buries free carbon only where a quantity says so, so it can miss the decomposition that ends a real window. It assumes that by-products never return, so that an uphill cycle can run, that a dose of Si or B limits itself, and that just one layer of a compound film can react in a cycle, and mixes freely. It also assumes that H and a co-reactant's own species don't crowd the precursor's, though in DFT's layers they do. Many windows rest on that, so a note gives rev-vdW-DF2's value with shared crowding where it differs. Each cycle has its own list of steps, whose choice can change a carbon-bearing precursor's growth hundreds of times, and decide whether there is any. A full layer can jam, since a step's products need their whole size in it, which can give a false lack of growth. Growth can be very sensitive to those sizes: making one residue 7% smaller cut one cycle's a hundredfold, and giving fragments that differ only in H their own sizes, in place of one, moved some onsets by over 200 K, in several functionals alike. Growth counts as the film's where it's near its composition, the precursor doesn't go on depositing with its residues, and no one foreign solid stays favoured, with over one atom a nm² of its foreign elements on the face, through all the doses (in unlimited growth, the precursor's) of the last cycle, or of most of the last ones where they swing. One usually is after some dose, so a real film may be impure. Growth doesn't count as self-limited where a longer dose of the precursor, or of a co-reactant with Al or Zn, was found to raise the deposit steeply, to several layers. All four functionals put every checked deposition from a halide, a carbonyl or RuO4 too far uphill, by about half of its enthalpy's mean size, so a lack of growth, or etching, may be false even where they agree. This model missed our pass mark against published processes (70% of each outcome right, and temperatures within 50 K, better than guessing their median and 75% in order). So did an earlier version, whose cases guided its changes. It ran at its own doses, on flat faces, and is fitted to no case, but wasn't built blind to any. Growth counted, self-limited or not, at any temperature that the paper tried, unless one foreign solid stayed favoured. The figures are rev-vdW-DF2's. Its new cases are too few for a pass. Of 6 processes that grew the metal, it grew it in 3, but all of those are just old cases with one more dose. In 6 that grew an oxide or a nitride, it grew no metal, but nothing else either. For 7 precursors, its temperatures of decomposition were a mean 219 K from the published ones (42% of the absolute temperature; +162 K with its sign), or 120 K (23%; +40 K) if their carbon can become graphite, against 85 K for guessing their median. Many of the published ones are only upper bounds, and one is disputed. On the old cases, which are no test of the changes, it grew the metal in 19 of the 24 that did (RPBE in 4, and rev-vdW-DF2 in 2 if every adsorbate crowds every other), and wrongly in 3 of the 11 that didn't. It was off by 78 K (16%; +58 K) in 18 lowest reported temperatures of growth, against 47 K for guessing, and by 267 K (50%; +255 K) in 8 of decomposition, or 126 K (24%; +37 K) with graphite, against 86 K. Temperatures outside 50 to 650 °C count as those ends, and without graphite 9 of the 15 precursors didn't decompose below 650 °C. Most of the processes that grew the metal burn the ligands of Ru, Rh or Ir, and none confirms the model's growth from a chloride, or of a silicide or an aluminide. The model also missed our pass mark on published processes for Co, Cu, Ni, Pt, W and four nitrides, with no silicide or aluminide among them. They were listed beforehand, but the model was then changed after runs on closely related cycles, and a few weren't calculated. In rev-vdW-DF2 it grew the metal in 13 of 15 that did (7 if every adsorbate crowds every other, and 4 in RPBE), though two of those were only a Cu precursor's own decomposition. The count stayed at 13 until more of nitrogen's steps were added, which made it 14, but that came after these results had been seen, so the gain is no test. It grew the metal in just 2 of 12 more that had been set aside as poorer tests. It grew a conducting nitride in 2 of 10 that did, and only from 450 °C. Of 28 that gave an oxide, another nitride or nothing, it wrongly grew the conductor in 11 (4 with that crowding), and nothing in 14. With O₂ or O₃ as the only co-reactant, all 12 processes of Co, Cu, Ni and W really gave oxides, but it gave the metal in 7. It was off by a mean 122 K (23% of the absolute temperature; +89 K with its sign) in 11 lowest reported temperatures of growth, most of all on the nitrides, against 79 K for guessing their median. In 11 temperatures of decomposition, many only bounds and none on Cu or Ni, it was off by 264 K (51%; +264 K), or 135 K (26%; +84 K) with graphite, against 66 K. Those figures count as 650 °C the 2 that didn't grow below that, and the 7 that didn't decompose (1 with graphite)."], "members": [{"member": "CoSi(100)", "note": "No temperature can be given in RPBE. Any metal from the precursor by itself grows at this compound face's rates, though it would soon cover the face, so such growth may be false. As the precursor lands, a ligand already lets go of much of its hold on the metal, so its binding includes that, and its first barriers aren't those of the whole molecule. Whether a search finds such a form is partly chance, and can make similar precursors' binding differ by over 2 eV. The precursor's carbon has no sink in the model's main runs, so any that stays shuts the face, and limits the growth by assumption. A lack of deposition by the precursor alone, or a window's upper end, is therefore no sign that it's stable. In the other limit, if its carbon can also become graphite with no barrier, which may be too easy, the precursor alone first goes on depositing at 100 °C in rev-vdW-DF2. Only bare C atoms and chains become graphite, so any other fragments can jam the face, and delay that by over 100 K. Each functional takes free Co(iPr-amd)2 at its own lowest spin, with 1 unpaired electron in rev-vdW-DF2, but 3 in r²SCAN+rVV10 and 3 in RPBE. On the face they all began from rev-vdW-DF2's spin, so one that favours another may bind it too weakly, by up to several tenths of an eV.", "rev-vdW-DF2": 373.0}, {"member": "CoSi₂(110)", "note": "No temperature can be given in RPBE. With shared crowding, none. As the precursor lands, a ligand already lets go of much of its hold on the metal, so its binding includes that, and its first barriers aren't those of the whole molecule. Whether a search finds such a form is partly chance, and can make similar precursors' binding differ by over 2 eV. The precursor's carbon has no sink in the model's main runs, so any that stays shuts the face, and limits the growth by assumption. A lack of deposition by the precursor alone, or a window's upper end, is therefore no sign that it's stable. In the other limit, if its carbon can also become graphite with no barrier, which may be too easy, the precursor alone first goes on depositing at 375 °C in rev-vdW-DF2. Only bare C atoms and chains become graphite, so any other fragments can jam the face, and delay that by over 100 K. Each functional takes free Co(iPr-amd)2 at its own lowest spin, with 1 unpaired electron in rev-vdW-DF2, but 3 in r²SCAN+rVV10 and 3 in RPBE. On the face they all began from rev-vdW-DF2's spin, so one that favours another may bind it too weakly, by up to several tenths of an eV.", "rev-vdW-DF2": 648.0, "r²SCAN+rVV10": 698.0}, {"member": "CoSi₂(111)", "note": "No temperature can be given in RPBE. Any metal from the precursor by itself grows at this compound face's rates, though it would soon cover the face, so such growth may be false. As the precursor lands, a ligand already lets go of much of its hold on the metal, so its binding includes that, and its first barriers aren't those of the whole molecule. Whether a search finds such a form is partly chance, and can make similar precursors' binding differ by over 2 eV. The precursor's carbon has no sink in the model's main runs, so any that stays shuts the face, and limits the growth by assumption. A lack of deposition by the precursor alone, or a window's upper end, is therefore no sign that it's stable. In the other limit, if its carbon can also become graphite with no barrier, which may be too easy, the precursor alone first goes on depositing at 250 °C in rev-vdW-DF2. Only bare C atoms and chains become graphite, so any other fragments can jam the face, and delay that by over 100 K. Each functional takes free Co(iPr-amd)2 at its own lowest spin, with 1 unpaired electron in rev-vdW-DF2, but 3 in r²SCAN+rVV10 and 3 in RPBE. On the face they all began from rev-vdW-DF2's spin, so one that favours another may bind it too weakly, by up to several tenths of an eV. Near or below the simulated amounts of N*, DFT's layers rebuild the face or react, so their saturation is unsure, and a real face may go on reacting.", "rev-vdW-DF2": 523.0, "optB88-vdW": 548.0}]}, {"quantity": "the width of the film's window of self-limited growth up to 400 °C, in K (25 for each temperature in it)", "methods_and_checks": ["Our own mean-field simulations of thermal ALD on one face of the film, every 25 °C from 50 to 650 °C, with rate constants from plane-wave DFT: rev-vdW-DF2's structures and vibrations, and each functional's single points. Doses are 10 Pa of the precursor for 2 s and 100 Pa of each co-reactant for 10 s. optB88-vdW is close kin to rev-vdW-DF2, and RPBE has no dispersion, which can give a molecule a false barrier to landing. The model has only the film's own surface and buries free carbon only where a quantity says so, so it can miss the decomposition that ends a real window. It assumes that by-products never return, so that an uphill cycle can run, that a dose of Si or B limits itself, and that just one layer of a compound film can react in a cycle, and mixes freely. It also assumes that H and a co-reactant's own species don't crowd the precursor's, though in DFT's layers they do. Many windows rest on that, so a note gives rev-vdW-DF2's value with shared crowding where it differs. Each cycle has its own list of steps, whose choice can change a carbon-bearing precursor's growth hundreds of times, and decide whether there is any. A full layer can jam, since a step's products need their whole size in it, which can give a false lack of growth. Growth can be very sensitive to those sizes: making one residue 7% smaller cut one cycle's a hundredfold, and giving fragments that differ only in H their own sizes, in place of one, moved some onsets by over 200 K, in several functionals alike. Growth counts as the film's where it's near its composition, the precursor doesn't go on depositing with its residues, and no one foreign solid stays favoured, with over one atom a nm² of its foreign elements on the face, through all the doses (in unlimited growth, the precursor's) of the last cycle, or of most of the last ones where they swing. One usually is after some dose, so a real film may be impure. Growth doesn't count as self-limited where a longer dose of the precursor, or of a co-reactant with Al or Zn, was found to raise the deposit steeply, to several layers. All four functionals put every checked deposition from a halide, a carbonyl or RuO4 too far uphill, by about half of its enthalpy's mean size, so a lack of growth, or etching, may be false even where they agree. This model missed our pass mark against published processes (70% of each outcome right, and temperatures within 50 K, better than guessing their median and 75% in order). So did an earlier version, whose cases guided its changes. It ran at its own doses, on flat faces, and is fitted to no case, but wasn't built blind to any. Growth counted, self-limited or not, at any temperature that the paper tried, unless one foreign solid stayed favoured. The figures are rev-vdW-DF2's. Its new cases are too few for a pass. Of 6 processes that grew the metal, it grew it in 3, but all of those are just old cases with one more dose. In 6 that grew an oxide or a nitride, it grew no metal, but nothing else either. For 7 precursors, its temperatures of decomposition were a mean 219 K from the published ones (42% of the absolute temperature; +162 K with its sign), or 120 K (23%; +40 K) if their carbon can become graphite, against 85 K for guessing their median. Many of the published ones are only upper bounds, and one is disputed. On the old cases, which are no test of the changes, it grew the metal in 19 of the 24 that did (RPBE in 4, and rev-vdW-DF2 in 2 if every adsorbate crowds every other), and wrongly in 3 of the 11 that didn't. It was off by 78 K (16%; +58 K) in 18 lowest reported temperatures of growth, against 47 K for guessing, and by 267 K (50%; +255 K) in 8 of decomposition, or 126 K (24%; +37 K) with graphite, against 86 K. Temperatures outside 50 to 650 °C count as those ends, and without graphite 9 of the 15 precursors didn't decompose below 650 °C. Most of the processes that grew the metal burn the ligands of Ru, Rh or Ir, and none confirms the model's growth from a chloride, or of a silicide or an aluminide. The model also missed our pass mark on published processes for Co, Cu, Ni, Pt, W and four nitrides, with no silicide or aluminide among them. They were listed beforehand, but the model was then changed after runs on closely related cycles, and a few weren't calculated. In rev-vdW-DF2 it grew the metal in 13 of 15 that did (7 if every adsorbate crowds every other, and 4 in RPBE), though two of those were only a Cu precursor's own decomposition. The count stayed at 13 until more of nitrogen's steps were added, which made it 14, but that came after these results had been seen, so the gain is no test. It grew the metal in just 2 of 12 more that had been set aside as poorer tests. It grew a conducting nitride in 2 of 10 that did, and only from 450 °C. Of 28 that gave an oxide, another nitride or nothing, it wrongly grew the conductor in 11 (4 with that crowding), and nothing in 14. With O₂ or O₃ as the only co-reactant, all 12 processes of Co, Cu, Ni and W really gave oxides, but it gave the metal in 7. It was off by a mean 122 K (23% of the absolute temperature; +89 K with its sign) in 11 lowest reported temperatures of growth, most of all on the nitrides, against 79 K for guessing their median. In 11 temperatures of decomposition, many only bounds and none on Cu or Ni, it was off by 264 K (51%; +264 K), or 135 K (26%; +84 K) with graphite, against 66 K. Those figures count as 650 °C the 2 that didn't grow below that, and the 7 that didn't decompose (1 with graphite)."], "members": [{"member": "CoSi(100)", "note": "Any metal from the precursor by itself grows at this compound face's rates, though it would soon cover the face, so such growth may be false. As the precursor lands, a ligand already lets go of much of its hold on the metal, so its binding includes that, and its first barriers aren't those of the whole molecule. Whether a search finds such a form is partly chance, and can make similar precursors' binding differ by over 2 eV. The precursor's carbon has no sink in the model's main runs, so any that stays shuts the face, and limits the growth by assumption. A lack of deposition by the precursor alone, or a window's upper end, is therefore no sign that it's stable. In the other limit, if its carbon can also become graphite with no barrier, which may be too easy, the precursor alone first goes on depositing at 100 °C in rev-vdW-DF2. Only bare C atoms and chains become graphite, so any other fragments can jam the face, and delay that by over 100 K. Each functional takes free Co(iPr-amd)2 at its own lowest spin, with 1 unpaired electron in rev-vdW-DF2, but 3 in r²SCAN+rVV10 and 3 in RPBE. On the face they all began from rev-vdW-DF2's spin, so one that favours another may bind it too weakly, by up to several tenths of an eV. Growth counts as self-limited at 475 to 650 °C in r²SCAN+rVV10, though it's unlimited at a lower temperature. Only thresholds tell the two apart, so it may still rise in step with the dose. ", "rev-vdW-DF2": 0.0, "r²SCAN+rVV10": 0.0, "optB88-vdW": 0.0, "RPBE": 0.0}, {"member": "CoSi₂(110)", "note": "As the precursor lands, a ligand already lets go of much of its hold on the metal, so its binding includes that, and its first barriers aren't those of the whole molecule. Whether a search finds such a form is partly chance, and can make similar precursors' binding differ by over 2 eV. The precursor's carbon has no sink in the model's main runs, so any that stays shuts the face, and limits the growth by assumption. A lack of deposition by the precursor alone, or a window's upper end, is therefore no sign that it's stable. In the other limit, if its carbon can also become graphite with no barrier, which may be too easy, the precursor alone first goes on depositing at 375 °C in rev-vdW-DF2. Only bare C atoms and chains become graphite, so any other fragments can jam the face, and delay that by over 100 K. Each functional takes free Co(iPr-amd)2 at its own lowest spin, with 1 unpaired electron in rev-vdW-DF2, but 3 in r²SCAN+rVV10 and 3 in RPBE. On the face they all began from rev-vdW-DF2's spin, so one that favours another may bind it too weakly, by up to several tenths of an eV.", "rev-vdW-DF2": 0.0, "r²SCAN+rVV10": 0.0, "optB88-vdW": 0.0, "RPBE": 0.0}, {"member": "CoSi₂(111)", "note": "Any metal from the precursor by itself grows at this compound face's rates, though it would soon cover the face, so such growth may be false. As the precursor lands, a ligand already lets go of much of its hold on the metal, so its binding includes that, and its first barriers aren't those of the whole molecule. Whether a search finds such a form is partly chance, and can make similar precursors' binding differ by over 2 eV. The precursor's carbon has no sink in the model's main runs, so any that stays shuts the face, and limits the growth by assumption. A lack of deposition by the precursor alone, or a window's upper end, is therefore no sign that it's stable. In the other limit, if its carbon can also become graphite with no barrier, which may be too easy, the precursor alone first goes on depositing at 250 °C in rev-vdW-DF2. Only bare C atoms and chains become graphite, so any other fragments can jam the face, and delay that by over 100 K. Each functional takes free Co(iPr-amd)2 at its own lowest spin, with 1 unpaired electron in rev-vdW-DF2, but 3 in r²SCAN+rVV10 and 3 in RPBE. On the face they all began from rev-vdW-DF2's spin, so one that favours another may bind it too weakly, by up to several tenths of an eV. Growth counts as self-limited at 300 to 375 °C in rev-vdW-DF2; 325 to 350 °C in optB88-vdW, though it's unlimited at a lower temperature. Only thresholds tell the two apart, so it may still rise in step with the dose. Near or below the simulated amounts of N*, DFT's layers rebuild the face or react, so their saturation is unsure, and a real face may go on reacting.", "rev-vdW-DF2": 0.0, "r²SCAN+rVV10": 0.0, "optB88-vdW": 0.0, "RPBE": 0.0}], "agreement": {"margin": 25.0, "all methods but RPBE": {"on_each_member's_sign": {"agree": 0, "disagree": 0, "too_close_to_tell": 3}, "on_each_pair's_order": {"agree": 0, "disagree": 0, "too_close_to_tell": 3}}, "all methods": {"on_each_member's_sign": {"agree": 0, "disagree": 0, "too_close_to_tell": 3}, "on_each_pair's_order": {"agree": 0, "disagree": 0, "too_close_to_tell": 3}}, "r²SCAN+rVV10 against rev-vdW-DF2": {"on_each_member's_sign": {"agree": 0, "disagree": 0, "too_close_to_tell": 3}, "on_each_pair's_order": {"agree": 0, "disagree": 0, "too_close_to_tell": 3}, "mean_difference": 0.0, "mean_absolute_difference_as_percent_of_the_mean_size": null, "mean_absolute_difference_in_changes_between_members_as_percent_of_their_mean_size": null}, "optB88-vdW against rev-vdW-DF2": {"on_each_member's_sign": {"agree": 0, "disagree": 0, "too_close_to_tell": 3}, "on_each_pair's_order": {"agree": 0, "disagree": 0, "too_close_to_tell": 3}, "mean_difference": 0.0, "mean_absolute_difference_as_percent_of_the_mean_size": null, "mean_absolute_difference_in_changes_between_members_as_percent_of_their_mean_size": null}, "RPBE against rev-vdW-DF2": {"on_each_member's_sign": {"agree": 0, "disagree": 0, "too_close_to_tell": 3}, "on_each_pair's_order": {"agree": 0, "disagree": 0, "too_close_to_tell": 3}, "mean_difference": 0.0, "mean_absolute_difference_as_percent_of_the_mean_size": null, "mean_absolute_difference_in_changes_between_members_as_percent_of_their_mean_size": null}}}]}